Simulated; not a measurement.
{"material": "I-42d CuPN₂(101) on F-43m CdSe(110)", "family": "junctions of semiconductors and insulators", "design": {"substrate": "CdSe F-43m", "film": "CuPN2", "fit": 1}, "method": "One abrupt interface between two stoichiometric slabs in vacuum, at 0 K, with the film strained to the substrate. Indices are on the axes of each space group's standard setting. Each crystal was relaxed beforehand in r²SCAN+rVV10 in VASP. The learned potential PET-MAD ranked its faces and endings, and with D3 chose the arrangement, and but for magnetic metals and some other magnets set the film's thinning and inner displacements and each slab's far face, which DFT holds as they are. r²SCAN+rVV10 in our DFT code (PAW, 480 eV, dipole correction) relaxed up to 6 Å on each side of the interface, and the same atoms of each slab alone, for up to three pairs of endings. The values are those of the pair with the highest work of separation less the cost of its two cuts, which is the potential's less what the bare slabs gain in DFT. Band edges are those of the unstrained bulk crystals in HSE06, plus any spin–orbit shift from r²SCAN in VASP, lined up by the atoms' potentials in each slab's middle, and followed to the interface along any field there.", "check_against_measurements": {"summary": "The valence offsets were compared with published measurements on 103 pairs, whatever face was measured, and the conduction offsets on 40, many of them derived from measured gaps. They were 0.91 and 0.93 eV off (root mean square). Half of the valence offsets were within 0.38 eV, but 19 missed by over 1 eV, and the worst by 3.9 eV. Sorted afterwards, those with a face that is said to be made neutral by a partly filled plane, or with a warning of a field, did no better than predicting no change, and those with a gap of over 6 eV were about 1.2 eV off. The work and the dipole are unchecked. About a fifth of the library was added after this comparison: most of its magnets, ordered alloys and semimetals, every crystal of over 24 atoms, and those with Pr, Nd or a noble gas.", "properties": {"valence offset": {"bar": "missed, with a mean error in a change of 0.92 eV, against a bar of 0.35 and 1.76 for predicting no change", "least_change_taken_as_resolved": "0.95 eV"}, "conduction offset": {"bar": "missed, with a mean error in a change of 0.70 eV, against a bar of 0.35 and 1.42 for predicting no change", "least_change_taken_as_resolved": "0.95 eV"}}}, "known_limit": "Our DFT code often warns that a k-mesh, which is shifted off Γ, lacks the crystal's symmetry. For 107 bulk crystals with that warning, the HSE06 gaps were within 0.1 eV of VASP's. Its effect on the slabs is untested.", "warnings": ["Nothing tests how far the two crystals would react in time, or whether this interface could be grown. Other faces, endings or oxygen contents can give very different values."], "caution": "Some of these results are doubtful; see the notes after them.", "substrate": {"formula": "CdSe", "space_group": "F-43m", "lattice_lengths_A": [6.111, 6.111, 6.111], "face": "(110)", "cells_in_the_ending": 1, "outer_planes_before_relaxing": "CdSe, CdSe at 2.2 Å", "on_the_relaxed_bare_face": "each element's outermost atom lies at a depth of 0.0 Å for Se and 0.7 Å for Cd", "hse06_gap_eV": 1.39, "r2scan_rvv10_gap_without_spin_orbit_coupling_eV": 1.01, "spin_orbit_coupling_included": true, "bare_ionisation_energy_eV": 6.18, "bare_electron_affinity_eV": 4.79}, "film": {"formula": "CuPN2", "space_group": "I-42d", "lattice_lengths_A": [4.45, 4.45, 7.667], "face": "(101)", "cells_in_the_ending": 2, "outer_planes_before_relaxing": "Cu, N at 0.5 Å, Cu at 1.0 Å, P₂N₂ at 1.8 Å", "on_the_relaxed_bare_face": "each element's outermost atom lies at a depth of 0.0 Å for Cu, 0.2 Å for N and 1.6 Å for P", "note": "The lattice lengths are the unstrained crystal's, and the bare levels the strained film's.", "hse06_gap_eV": 3.29, "r2scan_rvv10_gap_without_spin_orbit_coupling_eV": 2.12, "spin_orbit_coupling_included": true, "bare_ionisation_energy_eV": 6.2, "bare_electron_affinity_eV": 2.91}, "fit": "4 cells of CuPN₂(101) on 3 of CdSe(110), with [010] along [1-10], in 79.2 Å² and 226 atoms; the film is strained by +3.4% and −2.9% in the plane and +0.3% along its normal", "values": {"valence_offset_eV": -0.19, "conduction_offset_eV": 1.71, "work_of_separation_J_per_m2": 0.94, "shortest_distance_across_A": 2.17, "interface_dipole_eV": -0.17, "alignment": "straddling (type I), with the lower conduction edge in CdSe and the higher valence edge in CdSe"}, "standard_errors": {}, "definitions": {"valence_offset_eV": "The film's valence edge less the substrate's.", "conduction_offset_eV": "The film's conduction edge less the substrate's.", "work_of_separation_J_per_m2": "The energy to part the interface into two relaxed slabs, with the film still strained.", "shortest_distance_across_A": "The shortest distance between an atom of the substrate and one of the film.", "interface_dipole_eV": "How far joining raises the film's levels against the substrate's, from where a common vacuum level puts them."}, "search": ["the learned potential PET-MAD, with D3's dispersion, relaxed 32 placings, and has a work of separation of 1.04 J/m² for this one", "CdSe ends, before relaxing and in one cell of its face, in CdSe, CdSe at 2.2 Å", "CuPN₂(101) is made neutral by a partly filled outer plane, and ends, before relaxing and in 2 cells of its face, in Cu, N at 0.5 Å, Cu at 1.0 Å, P₂N₂ at 1.8 Å"], "other_endings": [], "bonding": "shortest distance across 2.17 Å (N–Cd, the film's atom first); contacts within 1.17 times their covalent radii and 0.7 Å of both atoms' shortest: N–Cd 2.5 per nm² at 2.17–2.19 Å, Cu–Se 3.8 per nm² at 2.23–2.50 Å, P–Se 1.3 per nm² at 2.32 Å, P–Cd 1.3 per nm² at 2.63 Å, Cu–Cd 2.5 per nm² at 2.78–2.90 Å", "structure": {"cell_A": [[4.321, 0.0, 0.0], [0.0, 18.333, 0.0], [0.0, 0.0, 56.0]], "symbols": "Cd Se Cd Se Cd Se Cd Se Cd Se Cd Se Cd Se Cd Se Cd Se Cd Se Cd Se Cd Se Cd Se Cd Se Cd Se Cd Se Cd Se Cd Se Cd Se Cd Se Cd Se Cd Se Cd Se Cd Se Cd Se Cd Se Cd Se Cd Se Cd Se Cd Se Cd Se Cd Se Cd Se Cu N Cu N N P P N N P P N N Cu Cu N N Cu Cu N N P P N N P P N N Cu Cu N N Cu Cu N N P P N N P P N N Cu Cu N N Cu Cu N N P P N N P P N N Cu Cu N N Cu Cu N N P P N N P P N N Cu N Cu Cu N Cu N N P P N N P P N N Cu Cu N N Cu Cu N N P P N N P P N N Cu Cu N N Cu Cu N N P P N N P P N N Cu Cu N N Cu Cu N N P P N N P P N N Cu Cu N N Cu Cu N N P P N N P P N N Cu N Cu", "substrate_atoms": 66, "positions_from_the_learned_potential_A": [[0.0, 0.48, 7.44], [2.17, 1.69, 6.7], [2.17, 3.07, 8.93], [0.0, 4.6, 9.1], [0.01, 0.04, 11.26], [2.16, 1.57, 11.17], [2.16, 3.06, 13.36], [0.0, 4.58, 13.36], [0.0, 0.0, 15.52], [2.16, 1.53, 15.52], [2.16, 3.06, 17.68], [0.0, 4.58, 17.68], [0.0, 0.0, 19.84], [2.16, 1.53, 19.84], [2.16, 3.06, 22.0], [0.0, 4.58, 22.0], [4.24, 0.04, 24.16], [2.07, 1.56, 24.31], [1.99, 2.75, 26.81], [4.14, 4.27, 26.41], [4.15, 14.98, 28.45], [1.17, 1.54, 29.19], [0.0, 6.59, 7.44], [2.17, 7.8, 6.7], [2.17, 9.18, 8.93], [0.0, 10.71, 9.1], [0.01, 6.15, 11.26], [2.16, 7.68, 11.17], [2.16, 9.17, 13.36], [0.0, 10.69, 13.36], [0.0, 6.11, 15.52], [2.16, 7.64, 15.52], [2.16, 9.17, 17.68], [0.0, 10.69, 17.68], [0.0, 6.11, 19.84], [2.16, 7.64, 19.84], [2.16, 9.17, 22.0], [0.0, 10.69, 22.0], [0.0, 5.93, 24.29], [2.16, 7.46, 23.96], [2.04, 9.49, 25.63], [4.18, 10.84, 26.34], [3.86, 6.25, 28.05], [1.67, 7.67, 27.42], [0.0, 12.7, 7.44], [2.17, 13.91, 6.7], [2.17, 15.29, 8.93], [0.0, 16.82, 9.1], [0.01, 12.26, 11.26], [2.16, 13.8, 11.17], [2.16, 15.28, 13.36], [0.0, 16.8, 13.36], [0.0, 12.22, 15.52], [2.16, 13.75, 15.52], [2.16, 15.28, 17.68], [0.0, 16.8, 17.68], [0.0, 12.22, 19.84], [2.16, 13.75, 19.84], [2.16, 15.28, 22.0], [0.0, 16.8, 22.0], [0.04, 12.31, 24.14], [2.18, 13.78, 24.1], [2.02, 15.54, 26.03], [4.19, 17.0, 26.5], [0.94, 10.93, 28.86], [1.89, 13.48, 27.96], [3.95, 17.2, 49.3], [1.14, 18.24, 49.14], [4.17, 10.4, 48.45], [2.85, 16.63, 47.83], [0.72, 12.1, 47.85], [1.78, 17.89, 47.73], [3.91, 13.36, 47.84], [0.36, 14.72, 47.15], [2.55, 10.17, 47.18], [3.96, 16.12, 46.75], [1.8, 11.61, 46.76], [0.73, 17.37, 46.49], [2.89, 12.81, 46.48], [3.98, 0.63, 45.79], [1.81, 14.39, 45.84], [3.18, 15.86, 45.27], [1.03, 11.26, 45.28], [1.8, 17.29, 44.8], [3.94, 12.69, 44.81], [2.86, 0.56, 44.01], [0.7, 14.31, 44.02], [1.78, 10.97, 43.86], [3.94, 15.55, 43.86], [0.34, 16.97, 43.36], [2.5, 12.38, 43.36], [3.95, 0.06, 42.88], [1.79, 13.81, 42.88], [0.7, 10.47, 42.72], [2.86, 15.06, 42.72], [3.96, 12.07, 41.91], [1.8, 16.66, 41.91], [3.21, 18.12, 41.43], [1.05, 13.54, 41.43], [1.8, 10.42, 40.95], [3.96, 15.0, 40.95], [2.86, 12.03, 40.15], [0.7, 16.61, 40.15], [1.79, 13.28, 39.98], [3.95, 17.86, 39.98], [0.34, 10.11, 39.5], [2.5, 14.69, 39.5], [3.95, 11.53, 39.02], [1.79, 16.12, 39.02], [0.7, 12.78, 38.86], [2.86, 17.37, 38.86], [3.96, 14.38, 38.05], [1.8, 0.63, 38.05], [3.21, 11.27, 37.57], [1.05, 15.85, 37.57], [1.8, 12.73, 37.1], [3.96, 17.31, 37.1], [2.86, 14.34, 36.29], [0.7, 0.59, 36.29], [1.79, 15.59, 36.13], [3.95, 11.0, 36.13], [0.34, 12.42, 35.64], [2.5, 17.0, 35.64], [3.94, 13.84, 35.13], [1.78, 0.09, 35.17], [0.71, 15.07, 34.99], [2.86, 10.5, 34.99], [3.98, 16.68, 34.25], [1.79, 12.12, 34.17], [3.19, 13.56, 33.7], [1.01, 18.14, 33.77], [1.76, 15.0, 33.17], [3.94, 10.45, 33.18], [2.88, 16.61, 32.59], [0.69, 12.02, 32.47], [1.77, 17.82, 32.32], [3.93, 13.25, 32.21], [0.33, 14.67, 31.72], [2.49, 10.07, 31.84], [3.88, 16.17, 31.32], [1.78, 11.46, 31.27], [0.7, 17.33, 31.24], [2.86, 12.71, 31.13], [1.86, 14.34, 30.3], [3.03, 16.04, 29.98], [1.99, 17.65, 29.61], [3.95, 8.04, 49.3], [1.14, 9.08, 49.14], [4.17, 1.24, 48.45], [2.85, 7.46, 47.83], [0.72, 2.93, 47.85], [1.78, 8.72, 47.73], [3.91, 4.2, 47.84], [0.36, 5.56, 47.15], [2.55, 1.0, 47.18], [3.96, 6.95, 46.75], [1.8, 2.44, 46.76], [0.73, 8.21, 46.49], [2.89, 3.65, 46.48], [3.98, 9.79, 45.79], [1.81, 5.22, 45.84], [3.18, 6.69, 45.27], [1.03, 2.1, 45.28], [1.8, 8.13, 44.8], [3.94, 3.52, 44.81], [2.86, 9.73, 44.01], [0.7, 5.14, 44.02], [1.78, 1.8, 43.86], [3.94, 6.39, 43.86], [0.34, 7.8, 43.36], [2.5, 3.22, 43.36], [3.95, 9.22, 42.88], [1.79, 4.64, 42.88], [0.7, 1.31, 42.72], [2.86, 5.89, 42.72], [3.96, 2.91, 41.91], [1.8, 7.49, 41.91], [3.21, 8.96, 41.43], [1.05, 4.37, 41.43], [1.8, 1.25, 40.95], [3.96, 5.83, 40.95], [2.86, 2.86, 40.15], [0.7, 7.44, 40.15], [1.79, 4.11, 39.98], [3.95, 8.69, 39.98], [0.34, 0.94, 39.5], [2.5, 5.53, 39.5], [3.95, 2.37, 39.02], [1.79, 6.95, 39.02], [0.7, 3.62, 38.86], [2.86, 8.2, 38.86], [3.96, 5.22, 38.05], [1.8, 9.8, 38.05], [3.21, 2.1, 37.57], [1.05, 6.68, 37.57], [1.8, 3.56, 37.1], [3.96, 8.14, 37.1], [2.86, 5.17, 36.29], [0.7, 9.75, 36.29], [1.79, 6.42, 36.13], [3.95, 1.84, 36.13], [0.34, 3.25, 35.64], [2.5, 7.84, 35.64], [3.93, 4.66, 35.13], [1.78, 9.26, 35.16], [0.7, 5.9, 34.99], [2.86, 1.34, 34.99], [3.99, 7.51, 34.26], [1.77, 2.92, 34.14], [3.21, 4.34, 33.69], [1.01, 8.98, 33.76], [1.8, 5.82, 33.22], [3.97, 1.26, 33.22], [2.87, 7.45, 32.6], [0.71, 2.79, 32.38], [1.78, 8.69, 32.32], [3.95, 4.04, 32.2], [0.35, 5.48, 31.79], [2.52, 0.88, 31.88], [3.89, 6.96, 31.36], [1.87, 2.25, 31.26], [0.68, 8.17, 31.26], [2.88, 3.53, 31.09], [1.93, 5.25, 30.59], [3.07, 6.72, 30.04], [1.61, 8.11, 29.59]], "relaxed_positions_A": [[0.0, 0.48, 7.44], [2.17, 1.69, 6.7], [2.17, 3.07, 8.93], [0.0, 4.6, 9.1], [0.01, 0.04, 11.26], [2.16, 1.57, 11.17], [2.16, 3.06, 13.36], [0.0, 4.58, 13.36], [0.0, 0.0, 15.52], [2.16, 1.53, 15.52], [2.16, 3.06, 17.68], [0.0, 4.58, 17.68], [0.0, 0.0, 19.84], [2.16, 1.53, 19.84], [2.16, 3.06, 22.0], [0.0, 4.58, 22.0], [4.24, 0.04, 24.17], [2.08, 1.57, 24.32], [2.02, 2.75, 26.83], [4.16, 4.28, 26.44], [4.12, 14.91, 28.46], [1.14, 1.55, 29.18], [0.0, 6.59, 7.44], [2.17, 7.8, 6.7], [2.17, 9.18, 8.93], [0.0, 10.71, 9.1], [0.01, 6.15, 11.26], [2.16, 7.68, 11.17], [2.16, 9.17, 13.36], [0.0, 10.69, 13.36], [0.0, 6.11, 15.52], [2.16, 7.64, 15.52], [2.16, 9.17, 17.68], [0.0, 10.69, 17.68], [0.0, 6.11, 19.84], [2.16, 7.64, 19.84], [2.16, 9.17, 22.0], [0.0, 10.69, 22.0], [-0.02, 5.91, 24.31], [2.15, 7.44, 23.94], [2.0, 9.52, 25.55], [4.15, 10.85, 26.3], [3.98, 6.31, 28.07], [1.79, 7.72, 27.4], [0.0, 12.7, 7.44], [2.17, 13.91, 6.7], [2.17, 15.29, 8.93], [0.0, 16.82, 9.1], [0.01, 12.26, 11.26], [2.16, 13.8, 11.17], [2.16, 15.28, 13.36], [0.0, 16.8, 13.36], [0.0, 12.22, 15.52], [2.16, 13.75, 15.52], [2.16, 15.28, 17.68], [0.0, 16.8, 17.68], [0.0, 12.22, 19.84], [2.16, 13.75, 19.84], [2.16, 15.28, 22.0], [0.0, 16.8, 22.0], [0.03, 12.33, 24.12], [2.18, 13.8, 24.11], [2.05, 15.56, 26.05], [4.22, 17.02, 26.53], [0.97, 10.82, 28.85], [1.87, 13.44, 27.93], [3.95, 17.18, 49.32], [1.14, 18.22, 49.17], [4.18, 10.38, 48.48], [2.85, 16.6, 47.85], [0.72, 12.07, 47.88], [1.78, 17.87, 47.76], [3.91, 13.34, 47.87], [0.36, 14.7, 47.18], [2.56, 10.14, 47.21], [3.96, 16.1, 46.77], [1.8, 11.58, 46.79], [0.73, 17.35, 46.52], [2.9, 12.79, 46.51], [3.98, 0.6, 45.82], [1.81, 14.36, 45.86], [3.18, 15.83, 45.3], [1.03, 11.24, 45.31], [1.8, 17.27, 44.83], [3.94, 12.67, 44.84], [2.86, 0.54, 44.04], [0.7, 14.29, 44.04], [1.78, 10.95, 43.89], [3.94, 15.53, 43.89], [0.34, 16.94, 43.39], [2.5, 12.36, 43.39], [3.95, 0.03, 42.91], [1.79, 13.78, 42.91], [0.7, 10.45, 42.74], [2.86, 15.03, 42.74], [3.96, 12.05, 41.94], [1.8, 16.64, 41.94], [3.22, 18.1, 41.46], [1.06, 13.52, 41.46], [1.8, 10.39, 40.98], [3.96, 14.98, 40.98], [2.86, 12.0, 40.17], [0.7, 16.59, 40.17], [1.79, 13.25, 40.01], [3.95, 17.84, 40.01], [0.34, 10.09, 39.53], [2.5, 14.67, 39.53], [3.95, 11.51, 39.05], [1.79, 16.09, 39.05], [0.7, 12.76, 38.88], [2.86, 17.34, 38.88], [3.96, 14.36, 38.08], [1.8, 0.61, 38.08], [3.22, 11.25, 37.6], [1.06, 15.83, 37.6], [1.8, 12.7, 37.12], [3.96, 17.29, 37.12], [2.86, 14.31, 36.32], [0.7, 0.56, 36.32], [1.79, 15.56, 36.15], [3.95, 10.98, 36.15], [0.34, 12.4, 35.67], [2.5, 16.98, 35.67], [3.94, 13.81, 35.16], [1.79, 0.07, 35.19], [0.71, 15.05, 35.01], [2.86, 10.48, 35.02], [3.98, 16.64, 34.25], [1.78, 12.08, 34.18], [3.2, 13.54, 33.71], [1.02, 18.12, 33.78], [1.76, 14.99, 33.19], [3.94, 10.46, 33.22], [2.88, 16.6, 32.58], [0.7, 12.02, 32.46], [1.78, 17.82, 32.33], [3.93, 13.24, 32.22], [0.33, 14.67, 31.73], [2.5, 10.07, 31.85], [3.89, 16.16, 31.32], [1.78, 11.46, 31.27], [0.71, 17.33, 31.23], [2.86, 12.71, 31.12], [1.84, 14.35, 30.26], [3.04, 16.04, 29.97], [1.98, 17.63, 29.59], [3.95, 8.01, 49.32], [1.14, 9.06, 49.17], [4.18, 1.21, 48.48], [2.85, 7.44, 47.85], [0.72, 2.91, 47.88], [1.78, 8.7, 47.76], [3.91, 4.17, 47.87], [0.36, 5.53, 47.18], [2.56, 0.98, 47.21], [3.96, 6.93, 46.77], [1.8, 2.42, 46.79], [0.73, 8.19, 46.52], [2.9, 3.62, 46.51], [3.98, 9.77, 45.82], [1.81, 5.2, 45.86], [3.18, 6.67, 45.3], [1.03, 2.08, 45.31], [1.8, 8.1, 44.83], [3.94, 3.5, 44.84], [2.86, 9.7, 44.04], [0.7, 5.12, 44.04], [1.78, 1.78, 43.89], [3.94, 6.36, 43.89], [0.34, 7.78, 43.39], [2.5, 3.2, 43.39], [3.95, 9.2, 42.91], [1.79, 4.62, 42.91], [0.7, 1.28, 42.74], [2.86, 5.87, 42.74], [3.96, 2.89, 41.94], [1.8, 7.47, 41.94], [3.22, 8.94, 41.46], [1.06, 4.35, 41.46], [1.8, 1.23, 40.98], [3.96, 5.81, 40.98], [2.86, 2.84, 40.17], [0.7, 7.42, 40.17], [1.79, 4.09, 40.01], [3.95, 8.67, 40.01], [0.34, 0.92, 39.53], [2.5, 5.51, 39.53], [3.95, 2.34, 39.05], [1.79, 6.93, 39.05], [0.7, 3.59, 38.88], [2.86, 8.18, 38.88], [3.96, 5.2, 38.08], [1.8, 9.78, 38.08], [3.22, 2.08, 37.6], [1.06, 6.66, 37.6], [1.8, 3.54, 37.12], [3.96, 8.12, 37.12], [2.86, 5.15, 36.32], [0.7, 9.73, 36.32], [1.79, 6.4, 36.15], [3.95, 1.81, 36.15], [0.34, 3.23, 35.67], [2.5, 7.82, 35.67], [3.94, 4.64, 35.16], [1.78, 9.24, 35.19], [0.71, 5.88, 35.01], [2.86, 1.31, 35.02], [3.98, 7.47, 34.26], [1.77, 2.9, 34.16], [3.21, 4.33, 33.71], [1.02, 8.96, 33.78], [1.79, 5.81, 33.25], [3.96, 1.27, 33.24], [2.88, 7.45, 32.59], [0.71, 2.79, 32.38], [1.79, 8.68, 32.33], [3.95, 4.03, 32.22], [0.35, 5.47, 31.8], [2.51, 0.88, 31.87], [3.9, 6.95, 31.37], [1.87, 2.25, 31.27], [0.69, 8.16, 31.25], [2.87, 3.54, 31.09], [1.91, 5.26, 30.57], [3.09, 6.69, 30.03], [1.66, 8.1, 29.59]], "largest_force_eV_per_A": 0.023}, "notes_on_the_results": {"warnings": ["Alone, the slab of CuPN₂ has states deep in its gap, as a face that isn't fully reconstructed does. Its bare levels, the dipole and the work may therefore be far from a real surface's, and so may the line-up where the crystals hardly bond.", "The joined cell has next to no gap in r²SCAN, so the offsets depend on how the states there are filled.", "The joined cell has rearranged, moving an atom of Cd in CdSe by 3.4 Å, and another search could end elsewhere.", "The crystals have begun to react or mix, and the values include that. These atoms have lost at least half of their shortest bonds to their own crystal, and are bonded to the other: 1 Se of CdSe (from Cd to P)."]}, "run_times": ["structure search with the learned potential PET-MAD and D3 (226 atoms): 904 s on 16 vCPUs (AMD EPYC).", "r²SCAN+rVV10 potentials and edges of a bulk crystal in our DFT code, 2 runs (2 to 8 atoms): 6 s each on 16 vCPUs (AMD EPYC, Intel Xeon).", "HSE06 band edges of a bulk crystal in our DFT code, 2 runs (2 to 8 atoms): 8 to 11 s each on 16 vCPUs (AMD EPYC, Intel Xeon).", "r²SCAN+rVV10 relaxation of a slab in our DFT code, 3 runs (66 to 226 atoms): 53 to 2,006 s each on 16 vCPUs (AMD EPYC, Intel Xeon).", "r²SCAN+rVV10 single point of a slab in our DFT code (226 atoms): 396 s on 60 vCPUs (Intel Xeon).", "r²SCAN+rVV10 single point of a slab in our DFT code, 2 runs (66 to 160 atoms): 169 to 192 s each on 16 vCPUs (Intel Xeon)."]}